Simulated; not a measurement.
{"property": "local vibrational modes of a defect", "host": "β-Ga₂O₃", "formula": "Ga2O3", "defect": "an interstitial Li", "symbol": "Li_i", "charge": "+1", "space_group_of_the_host": "C2/m", "series": ["Local modes of an interstitial atom in β-Ga₂O₃", "Local modes of Li_i in β-Ga₂O₃, by charge", "Local modes of Li_i(+1) across hosts"], "method": "Every value is calculated by DFT, and not measured, in the plane-wave PAW program VASP 6.6.1, and is in the meta-GGA r²SCAN unless it's under another method's name. The cell has 80 sites, on the lattice of r²SCAN in our DFT code, with one mean-value k-point, a cutoff of 500 eV and the PAW files Ga_d_GW, Li_sv_GW and O_GW_new. Its charge has a uniform background, and its forces no correction for that. Each run began with a rough one in PBEsol, from neutral atoms, whose mismatch in charge can set off a BRMIX warning there. The form and spin that it starts from were the lowest at this charge in HSE06, in a search of many sites, shapes and spins in our DFT code, on an earlier build, in which this charge is stable for some Fermi levels. That leaves out states whose carrier spreads into the host's bands. Such a search misses a lower form in about 4% of cases. r²SCAN relaxed that start, and moved the light atom (Li#1) by ±0.02 Å along three axes. The other force constants began as the perfect supercell's in r²SCAN, with guessed springs for new bonds. Those that a local mode needs were then calculated, by further moves along it, until at least 95% of it lay along calculated moves. That analysis is by our own code. To compare methods, the screened hybrid HSE06 and the GGAs PBEsol and RPBE were each set to relax the defect in that cell, and to move it there along the highest of those modes, up to three (only the highest of a degenerate set), allowing for a small change in their shape. All keep that one lattice. Each method's own would change its values. There is no dispersion term, spin–orbit coupling, temperature or zero-point expansion of the lattice.", "lab_check": "For modes of heavier atoms, r²SCAN passed a check against 45 measured lines in semiconductors, with none in an oxide. It found no mode for one. Its harmonic values of the rest were 2.0% off on average and 9% at worst, and its changes between defects in one host were 8% off, with the right sign in 269 of the 270 that were over 3%. HSE06 was about 2% off, and PBEsol and RPBE 3 to 4% too low. Over both H and heavier atoms, 45 isotope shifts were 4.6% off. Most of the measured lines were read in abstracts, reviews and tables, and no mode in a gap of the host's bands was among them.", "known_error": "In 95 defects in oxides, nitrides and other crystals with wide gaps, a cell of about twice this size changed local modes by 0.5% on average and 2.6% at most, but for one that relaxed otherwise. A 2×2×2 k-mesh changed those of about 120 defects by 0.2% on average and 3% at most. Harder PAW files at 950 eV changed 115 defects' modes by 0.5% on average and 7% at most. Moving every atom changed three defects' by at most 0.2%. A mode near a band's edge can count as local in one cell and not in another, and one can be missed if it's weakly localised, above all in a gap, or if it lies mostly on a displaced neighbour. Under 1,000 cm⁻¹ HSE06's values, which come from its forces, are now and then rough. ", "definitions": "A local mode here lies outside the perfect crystal's phonon bands (over 1% above their top, or in a gap and 2.5% clear of them), and has at least 30% of its kinetic energy on the light atoms and their neighbours. The defect's other atoms may have modes of their own, which are given apart, and only where they were calculated and lie over 2% above the bands. The point group is that of the atoms within about 3 Å of the defect, to 0.05 Å. Modes that it makes degenerate are given as one, at their mean, since the cell's shape and its k-points can split them, and can lower the point group too. Wavenumbers are harmonic unless they're called anharmonic, and are for each element's commonest isotope. Whether a mode shows in infrared absorption or Raman scattering isn't calculated. A light atom's force constants and own wavenumbers are with every other atom held, along its three principal axes, and aren't lines of a spectrum. Its quartiles are those of the wavenumbers among which its kinetic energy along that axis is shared once all atoms move. Inside the host's bands these are rough, since they rest mostly on the perfect crystal's force constants, and are no sharp lines. A small v is a vacancy.", "structure_in_r²SCAN": {"shape": "One Li lies between the sites, with 4 O at 1.74 to 2.26 Å and 4 Ga at 2.31 to 2.61 Å.", "point_group": "Cs", "atoms_Å": {"Li#1": "0.000 0.000 0.000", "O#2": "-1.585 -0.026 0.718", "O#3": "1.044 1.456 -0.394", "O#4": "1.040 -1.462 -0.394", "O#5": "-0.569 -0.006 -2.190", "Ga#6": "1.519 -0.008 -1.734", "Ga#7": "-2.119 -0.020 -1.101", "Ga#8": "1.556 1.554 1.402", "Ga#9": "1.554 -1.565 1.400"}, "largest_force_left_eV/Å": 0.007}, "electrons_in_r²SCAN": {"net_spin_μB": 0, "least_gap_within_one_spin_at_the_k_point_eV": 3.97, "energies_of_other_net_spins_above_it_unrelaxed_eV": {"2 μB": 3.94}}, "top_of_the_host's_phonon_bands_in_r²SCAN": "809 cm⁻¹, from the force constants of a perfect cell of 170 sites. Those lack the long-range field of the longest longitudinal optical waves, which may lie higher, or in a gap. Without that field a gap among the optical bands can also close, and a mode in it then isn't listed.", "local_modes": [{"r²SCAN_wavenumber_cm⁻¹": 870, "degeneracy": 1, "lies": "8% above the host's phonon bands", "motion": "It mainly stretches O#2–Li#1.", "shares_of_its_kinetic_energy": {"Li#1": 0.77, "O#2": 0.14}, "moves_for_a_longest_of_1": {"Li#1": "0.94 0.02 -0.35", "O#2": "-0.23 0.00 0.17", "O#3": "-0.05 -0.06 0.04", "O#4": "-0.04 0.06 0.04"}, "changes_of_bonds_with_those_moves": {"Li#1–O#2": 1.28, "Li#1–O#3": -0.7, "Li#1–O#4": -0.67, "Li#1–O#5": -0.1, "Li#1–Ga#6": -0.91, "Li#1–Ga#7": 0.69, "Li#1–Ga#8": -0.39, "Li#1–Ga#9": -0.37}, "isotopes_in_r²SCAN": [{"change": "⁶Li in place of ⁷Li at Li#1", "wavenumber_cm⁻¹": 926, "shift_cm⁻¹": 55.7}, {"change": "¹⁸O in place of ¹⁶O at O#2", "wavenumber_cm⁻¹": 863, "shift_cm⁻¹": -6.6}], "by_method_cm⁻¹": {"r²SCAN": 870, "HSE06": 859, "PBEsol": 843, "RPBE": 880}, "methods'_range_as_%_of_their_mean": 4.3}], "light_atoms_in_r²SCAN": [{"atom": "Li#1", "neighbours_Å": {"O#2": 1.74, "O#3": 1.834, "O#4": 1.837, "O#5": 2.263, "Ga#6": 2.306, "Ga#7": 2.388, "Ga#8": 2.608, "Ga#9": 2.612}, "principal_axes": [{"axis": "-0.94 -0.02 0.33", "force_constant_eV/Å²": 16.7, "own_wavenumber_cm⁻¹": 804, "quartiles_cm⁻¹": [870, 870, 870]}, {"axis": "-0.01 1.00 0.01", "force_constant_eV/Å²": 6.41, "own_wavenumber_cm⁻¹": 498, "quartiles_cm⁻¹": [410, 450, 610]}, {"axis": "-0.33 0.01 -0.94", "force_constant_eV/Å²": 2.94, "own_wavenumber_cm⁻¹": 338, "quartiles_cm⁻¹": [200, 350, 410]}]}], "bonds_by_method_Å": {"Li#1–O#2": {"r²SCAN": 1.74, "HSE06": 1.74, "PBEsol": 1.745, "RPBE": 1.734}}, "host_crystal": {"primitive_cell_Å": ["0.0000 3.0398 0.0000", "-1.3888 0.0000 5.6410", "6.1283 -1.5199 0.0022"], "supercell_matrices": {"80 sites": [[-1, 1, -1], [2, 0, -1], [-3, -1, -1]]}}, "run_times": ["r²SCAN relaxation, force constants and local modes, in VASP, in the small cell (81 atoms): 1,671 s on 16 vCPUs (AMD EPYC).", "HSE06 relaxation and displacements, in VASP, in the small cell (81 atoms): 2,212 s on 32 vCPUs (AMD EPYC).", "PBEsol relaxation and displacements, in VASP, in the small cell (81 atoms): 404 s on 16 vCPUs (Intel Xeon).", "RPBE relaxation and displacements, in VASP, in the small cell (81 atoms): 375 s on 16 vCPUs (AMD EPYC).", "r²SCAN single point at another spin, in VASP, in the small cell (81 atoms): 298 s on 16 vCPUs (Intel Xeon)."]}